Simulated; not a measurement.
{"material": "Cmcm InVO₄(010) on P2₁/c SrNb₂O₆(101)", "family": "junctions of semiconductors and insulators", "design": {"substrate": "SrNb2O6", "film": "InVO4", "fit": 1}, "method": "One abrupt interface between two stoichiometric slabs in vacuum, at 0 K, with the film strained to the substrate. Indices are on the axes of each space group's standard setting. Each crystal was relaxed beforehand in r²SCAN+rVV10 in VASP. The learned potential PET-MAD ranked its faces and endings, and with D3 chose the arrangement, and but for magnetic metals and some other magnets set the film's thinning and inner displacements and each slab's far face, which DFT holds as they are. r²SCAN+rVV10 in our DFT code (PAW, 480 eV, dipole correction) relaxed up to 6 Å on each side of the interface, and the same atoms of each slab alone, for up to three pairs of endings. The values are those of the pair with the highest work of separation less the cost of its two cuts, which is the potential's less what the bare slabs gain in DFT. Band edges are those of the unstrained bulk crystals in HSE06, plus any spin–orbit shift from r²SCAN in VASP, lined up by the atoms' potentials in each slab's middle, and followed to the interface along any field there.", "check_against_measurements": {"summary": "The valence offsets were compared with published measurements on 103 pairs, whatever face was measured, and the conduction offsets on 40, many of them derived from measured gaps. They were 0.91 and 0.93 eV off (root mean square). Half of the valence offsets were within 0.38 eV, but 19 missed by over 1 eV, and the worst by 3.9 eV. Sorted afterwards, those with a face that is said to be made neutral by a partly filled plane, or with a warning of a field, did no better than predicting no change, and those with a gap of over 6 eV were about 1.2 eV off. The work and the dipole are unchecked. About a fifth of the library was added after this comparison: most of its magnets, ordered alloys and semimetals, every crystal of over 24 atoms, and those with Pr, Nd or a noble gas.", "properties": {"valence offset": {"bar": "missed, with a mean error in a change of 0.92 eV, against a bar of 0.35 and 1.76 for predicting no change", "least_change_taken_as_resolved": "0.95 eV"}, "conduction offset": {"bar": "missed, with a mean error in a change of 0.70 eV, against a bar of 0.35 and 1.42 for predicting no change", "least_change_taken_as_resolved": "0.95 eV"}}}, "warnings": ["Only those faces of SrNb₂O₆ that have small cells were tried, so it may have one of lower energy.", "Nothing tests how far the two crystals would react in time, or whether this interface could be grown. Other faces, endings or oxygen contents can give very different values."], "caution": "Some of these results are doubtful; see the notes after them.", "substrate": {"formula": "SrNb2O6", "space_group": "P2_1/c", "lattice_lengths_A": [7.688, 5.586, 11.003], "face": "(101)", "cells_in_the_ending": 1, "outer_planes_before_relaxing": "O, O₂ at 0.6 Å, Nb₂O₂ at 1.0 Å, SrO at 1.5 Å (the cut goes through a plane of O₂, and leaves it partly filled, with O)", "on_the_relaxed_bare_face": "each element's outermost atom lies at a depth of 0.0 Å for O, 1.4 Å for Sr and 1.5 Å for Nb", "hse06_gap_eV": 4.51, "r2scan_rvv10_gap_without_spin_orbit_coupling_eV": 3.51, "spin_orbit_coupling_included": true, "bare_ionisation_energy_eV": 8.46, "bare_electron_affinity_eV": 3.95}, "film": {"formula": "InVO4", "space_group": "Cmcm", "lattice_lengths_A": [5.751, 8.446, 6.621], "face": "(010)", "cells_in_the_ending": 1, "outer_planes_before_relaxing": "O₂, V at 0.9 Å, In₂O₂ at 2.0 Å, O₂ at 2.3 Å", "on_the_relaxed_bare_face": "each element's outermost atom lies at a depth of 0.0 Å for O, 1.3 Å for V and 2.3 Å for In", "note": "The lattice lengths are the unstrained crystal's, and the bare levels the strained film's.", "hse06_gap_eV": 4.65, "r2scan_rvv10_gap_without_spin_orbit_coupling_eV": 3.53, "spin_orbit_coupling_included": true, "bare_ionisation_energy_eV": 9.77, "bare_electron_affinity_eV": 5.12}, "fit": "2 cells of InVO₄(010) on 1 of SrNb₂O₆(101), with [100] along [010], in 75.2 Å² and 228 atoms; the film is strained by +1.7% and −2.9% in the plane and +1.7% along its normal", "values": {"valence_offset_eV": -0.2, "conduction_offset_eV": -0.06, "work_of_separation_J_per_m2": 1.5, "shortest_distance_across_A": 2.09, "interface_dipole_eV": 1.11, "alignment": "between types I and II, as the two conduction edges are nearly level"}, "standard_errors": {}, "definitions": {"valence_offset_eV": "The film's valence edge less the substrate's.", "conduction_offset_eV": "The film's conduction edge less the substrate's.", "work_of_separation_J_per_m2": "The energy to part the interface into two relaxed slabs, with the film still strained.", "shortest_distance_across_A": "The shortest distance between an atom of the substrate and one of the film.", "interface_dipole_eV": "How far joining raises the film's levels against the substrate's, from where a common vacuum level puts them."}, "search": ["the learned potential PET-MAD, with D3's dispersion, relaxed 32 placings, and has a work of separation of 1.40 J/m² for this one", "SrNb₂O₆ ends, before relaxing and in one cell of its face, in O, O₂ at 0.6 Å, Nb₂O₂ at 1.0 Å, SrO at 1.5 Å (the cut goes through a plane of O₂, and leaves it partly filled, with O)", "InVO₄ ends, before relaxing and in one cell of its face, in O₂, V at 0.9 Å, In₂O₂ at 2.0 Å, O₂ at 2.3 Å"], "other_endings": [], "bonding": "shortest distance across 2.09 Å (In–O, the film's atom first); contacts within 1.17 times their covalent radii and 0.7 Å of both atoms' shortest: In–O 4.0 per nm² at 2.09–2.29 Å, O–Nb 2.7 per nm² at 2.13–2.14 Å, V–O 1.3 per nm² at 2.39 Å, O–Sr 5.3 per nm² at 2.55–2.75 Å, V–Sr 1.3 per nm² at 3.18 Å", "structure": {"cell_A": [[5.586, 0.0, 0.0], [0.0, 13.462, 0.0], [0.0, 0.0, 53.76]], "symbols": "O O O O Nb O Nb Sr O O Sr Nb O Nb O O O O O O O O Nb O Nb Sr O O Sr Nb O Nb O O O O O O O O Nb O Nb Sr O O Sr Nb O Nb O O O O O O O O Nb O Nb Sr O O Sr Nb O Nb O O O O O O O O Nb O Nb Sr O O Sr Nb O Nb O O O O O O O O Nb O Nb Sr O O Sr Nb O Nb O O O O O O V O O In In O O V O O O O V O O In In O O V O O O O V O O In In O O V O O O O V O O In In O O V O O O O V O O In In O O V O O O O V O O In In O O V O O O O V O O In In O O V O O O O V O O In In O O V O O O O V O O In In O O V O O O O V O O In In O O V O O", "substrate_atoms": 108, "positions_from_the_learned_potential_A": [[3.03, 0.46, 6.67], [4.66, 6.92, 7.09], [0.66, 4.1, 7.51], [3.69, 10.93, 7.61], [2.61, 1.32, 8.11], [1.75, 8.81, 7.7], [0.17, 7.81, 8.18], [2.81, 5.28, 8.09], [3.66, 2.92, 8.17], [0.7, 1.45, 8.36], [5.27, 12.52, 8.6], [2.9, 9.95, 8.84], [4.67, 8.91, 9.18], [5.56, 3.25, 8.91], [0.96, 6.52, 9.24], [3.14, 0.13, 9.43], [1.52, 11.08, 9.54], [4.48, 4.79, 9.84], [1.3, 3.92, 10.11], [3.95, 11.17, 10.33], [2.47, 8.63, 10.62], [4.81, 2.1, 10.72], [0.23, 5.6, 11.01], [0.78, 13.23, 10.94], [2.58, 12.29, 11.04], [0.18, 9.73, 11.37], [4.84, 7.16, 11.46], [2.07, 6.02, 11.65], [3.04, 3.6, 11.82], [5.39, 0.97, 12.05], [3.58, 13.45, 12.14], [2.94, 7.65, 12.12], [2.0, 11.12, 12.38], [5.4, 4.56, 12.49], [1.23, 2.04, 12.75], [4.02, 9.25, 13.08], [1.57, 8.47, 13.18], [4.36, 2.21, 13.5], [0.18, 13.16, 13.77], [3.59, 6.59, 13.87], [2.64, 10.11, 14.11], [2.01, 4.27, 14.13], [0.19, 3.32, 14.17], [2.6, 0.67, 14.46], [3.55, 11.69, 14.64], [0.76, 10.55, 14.76], [5.39, 8.1, 14.94], [2.99, 5.45, 15.23], [4.8, 4.5, 15.26], [5.43, 12.12, 15.29], [0.8, 2.18, 15.52], [2.98, 9.07, 15.63], [1.57, 6.56, 15.89], [4.36, 0.3, 16.22], [1.22, 12.99, 16.32], [4.02, 6.73, 16.65], [2.61, 4.22, 16.91], [4.79, 11.11, 17.02], [0.15, 1.17, 17.25], [0.78, 8.79, 17.28], [2.6, 7.84, 17.31], [0.2, 5.19, 17.6], [4.83, 2.74, 17.78], [2.04, 1.6, 17.9], [2.99, 12.62, 18.08], [5.39, 9.97, 18.37], [3.58, 9.02, 18.4], [2.95, 3.18, 18.43], [2.0, 6.7, 18.67], [5.4, 0.13, 18.77], [1.23, 11.08, 19.04], [4.02, 4.82, 19.36], [1.57, 4.04, 19.46], [4.36, 11.25, 19.79], [0.21, 8.69, 19.97], [3.57, 2.18, 20.2], [2.64, 5.61, 20.44], [2.0, 13.32, 20.46], [0.2, 12.33, 20.49], [2.6, 9.71, 20.73], [3.54, 7.22, 20.96], [0.73, 6.05, 21.03], [5.39, 3.62, 21.28], [3.0, 1.04, 21.54], [4.78, 0.06, 21.6], [5.42, 7.66, 21.46], [0.79, 11.18, 21.77], [2.99, 4.61, 21.94], [1.57, 2.08, 22.32], [4.38, 9.19, 22.48], [1.24, 8.5, 22.48], [3.98, 2.19, 23.03], [2.54, 13.2, 23.23], [4.98, 6.68, 23.33], [0.18, 9.99, 23.57], [0.81, 4.29, 23.57], [2.59, 3.3, 23.8], [0.24, 0.65, 23.95], [4.81, 11.57, 24.0], [2.13, 10.45, 24.03], [2.86, 7.9, 24.14], [5.41, 5.49, 24.62], [3.7, 4.56, 24.64], [2.96, 12.05, 24.56], [1.9, 2.49, 25.31], [5.55, 9.0, 25.04], [1.26, 6.13, 25.66], [1.68, 12.64, 25.78], [4.46, 12.56, 47.09], [4.45, 9.87, 47.05], [4.43, 11.23, 46.18], [0.33, 11.24, 45.07], [2.91, 11.24, 45.12], [1.62, 12.88, 44.8], [1.63, 2.87, 44.8], [2.94, 1.14, 44.74], [0.32, 1.14, 44.74], [4.42, 1.14, 43.74], [4.43, 13.26, 42.77], [4.43, 2.49, 42.77], [1.64, 12.64, 42.7], [1.64, 9.84, 42.7], [1.64, 11.24, 41.8], [3.08, 11.24, 40.82], [0.2, 11.24, 40.82], [4.43, 12.92, 40.62], [4.43, 2.82, 40.61], [0.2, 1.14, 40.41], [3.08, 1.14, 40.41], [1.64, 1.14, 39.4], [1.64, 13.27, 38.43], [1.64, 2.48, 38.42], [4.43, 12.57, 38.51], [4.43, 9.9, 38.51], [4.43, 11.24, 37.54], [0.29, 11.24, 36.52], [2.99, 11.24, 36.52], [1.64, 12.92, 36.32], [1.64, 2.82, 36.32], [2.99, 1.14, 36.12], [0.29, 1.14, 36.12], [4.43, 1.14, 35.1], [4.43, 13.27, 34.13], [4.43, 2.48, 34.13], [1.64, 12.57, 34.22], [1.64, 9.9, 34.21], [1.64, 11.24, 33.24], [3.08, 11.24, 32.23], [0.2, 11.24, 32.23], [4.43, 12.92, 32.03], [4.43, 2.82, 32.02], [0.2, 1.14, 31.82], [3.08, 1.14, 31.82], [1.64, 1.16, 30.8], [1.69, 13.19, 29.94], [1.6, 2.49, 29.81], [4.55, 12.62, 29.93], [4.45, 9.87, 29.92], [4.52, 11.25, 29.0], [0.36, 11.17, 27.96], [3.06, 11.32, 28.04], [1.65, 12.93, 27.85], [1.57, 2.81, 27.58], [2.97, 1.24, 27.72], [0.27, 1.08, 27.75], [4.42, 1.13, 26.76], [4.28, 13.21, 25.78], [4.72, 2.39, 25.79], [4.46, 5.83, 47.09], [4.45, 3.14, 47.05], [4.43, 4.5, 46.18], [0.33, 4.51, 45.07], [2.91, 4.51, 45.12], [1.62, 6.15, 44.8], [1.63, 9.6, 44.8], [2.94, 7.87, 44.74], [0.32, 7.88, 44.74], [4.42, 7.88, 43.74], [4.43, 6.53, 42.77], [4.43, 9.22, 42.77], [1.64, 5.91, 42.7], [1.64, 3.11, 42.7], [1.64, 4.51, 41.8], [3.08, 4.51, 40.82], [0.2, 4.51, 40.82], [4.43, 6.19, 40.62], [4.43, 9.56, 40.61], [0.2, 7.87, 40.41], [3.08, 7.87, 40.41], [1.64, 7.87, 39.4], [1.64, 6.53, 38.43], [1.64, 9.21, 38.42], [4.43, 5.84, 38.51], [4.43, 3.17, 38.51], [4.43, 4.51, 37.54], [0.29, 4.51, 36.52], [2.99, 4.51, 36.52], [1.64, 6.19, 36.32], [1.64, 9.56, 36.32], [2.99, 7.87, 36.12], [0.29, 7.87, 36.12], [4.43, 7.87, 35.1], [4.43, 6.53, 34.13], [4.43, 9.21, 34.13], [1.64, 5.84, 34.22], [1.64, 3.17, 34.21], [1.64, 4.51, 33.24], [3.08, 4.51, 32.23], [0.2, 4.51, 32.23], [4.43, 6.19, 32.03], [4.43, 9.56, 32.02], [0.2, 7.87, 31.82], [3.08, 7.87, 31.82], [1.63, 7.86, 30.81], [1.54, 6.48, 29.89], [1.66, 9.27, 29.93], [4.41, 5.77, 29.91], [4.4, 3.1, 29.87], [4.37, 4.45, 28.92], [0.21, 4.46, 27.83], [2.91, 4.47, 27.91], [1.58, 6.18, 27.77], [1.81, 9.59, 27.85], [3.21, 7.6, 28.15], [0.37, 8.07, 27.63], [4.32, 8.04, 26.93], [4.21, 6.7, 25.94], [3.26, 9.28, 26.28]], "relaxed_positions_A": [[3.03, 0.46, 6.67], [4.66, 6.92, 7.09], [0.66, 4.1, 7.51], [3.69, 10.93, 7.61], [2.61, 1.32, 8.11], [1.75, 8.81, 7.7], [0.17, 7.81, 8.18], [2.81, 5.28, 8.09], [3.66, 2.92, 8.17], [0.7, 1.45, 8.36], [5.27, 12.52, 8.6], [2.9, 9.95, 8.84], [4.67, 8.91, 9.18], [5.56, 3.25, 8.91], [0.96, 6.52, 9.24], [3.14, 0.13, 9.43], [1.52, 11.08, 9.54], [4.48, 4.79, 9.84], [1.3, 3.92, 10.11], [3.95, 11.17, 10.33], [2.47, 8.63, 10.62], [4.81, 2.1, 10.72], [0.23, 5.6, 11.01], [0.78, 13.23, 10.94], [2.58, 12.29, 11.04], [0.18, 9.73, 11.37], [4.84, 7.16, 11.46], [2.07, 6.02, 11.65], [3.04, 3.6, 11.82], [5.39, 0.97, 12.05], [3.58, 13.45, 12.14], [2.94, 7.65, 12.12], [2.0, 11.12, 12.38], [5.4, 4.56, 12.49], [1.23, 2.04, 12.75], [4.02, 9.25, 13.08], [1.57, 8.47, 13.18], [4.36, 2.21, 13.5], [0.18, 13.16, 13.77], [3.59, 6.59, 13.87], [2.64, 10.11, 14.11], [2.01, 4.27, 14.13], [0.19, 3.32, 14.17], [2.6, 0.67, 14.46], [3.55, 11.69, 14.64], [0.76, 10.55, 14.76], [5.39, 8.1, 14.94], [2.99, 5.45, 15.23], [4.8, 4.5, 15.26], [5.43, 12.12, 15.29], [0.8, 2.18, 15.52], [2.98, 9.07, 15.63], [1.57, 6.56, 15.89], [4.36, 0.3, 16.22], [1.22, 12.99, 16.32], [4.02, 6.73, 16.65], [2.61, 4.22, 16.91], [4.79, 11.11, 17.02], [0.15, 1.17, 17.25], [0.78, 8.79, 17.28], [2.6, 7.84, 17.31], [0.2, 5.19, 17.6], [4.83, 2.74, 17.78], [2.04, 1.6, 17.9], [2.99, 12.62, 18.08], [5.39, 9.97, 18.37], [3.58, 9.02, 18.4], [2.95, 3.18, 18.43], [2.0, 6.7, 18.67], [5.4, 0.13, 18.77], [1.23, 11.08, 19.04], [4.02, 4.82, 19.36], [1.57, 4.04, 19.46], [4.36, 11.25, 19.79], [0.21, 8.7, 19.98], [3.58, 2.19, 20.2], [2.63, 5.61, 20.42], [2.0, 13.32, 20.47], [0.2, 12.33, 20.48], [2.6, 9.72, 20.74], [3.53, 7.22, 20.96], [0.73, 6.06, 21.02], [5.4, 3.63, 21.29], [3.01, 1.05, 21.54], [4.78, 0.06, 21.59], [5.41, 7.67, 21.46], [0.78, 11.18, 21.78], [2.97, 4.62, 21.94], [1.57, 2.09, 22.32], [4.38, 9.19, 22.49], [1.24, 8.51, 22.49], [3.98, 2.2, 23.02], [2.56, 13.21, 23.24], [4.99, 6.68, 23.33], [0.19, 10.0, 23.58], [0.81, 4.3, 23.58], [2.59, 3.32, 23.79], [0.24, 0.66, 23.95], [4.82, 11.58, 24.01], [2.13, 10.46, 24.02], [2.86, 7.9, 24.14], [5.42, 5.5, 24.63], [3.7, 4.57, 24.62], [2.97, 12.05, 24.58], [1.9, 2.51, 25.3], [5.55, 9.02, 25.07], [1.28, 6.13, 25.66], [1.68, 12.65, 25.78], [4.46, 12.58, 47.08], [4.46, 9.89, 47.03], [4.44, 11.25, 46.17], [0.34, 11.26, 45.06], [2.92, 11.26, 45.11], [1.63, 12.9, 44.79], [1.63, 2.89, 44.79], [2.94, 1.16, 44.72], [0.33, 1.17, 44.72], [4.43, 1.17, 43.72], [4.43, 13.28, 42.75], [4.43, 2.51, 42.75], [1.64, 12.66, 42.68], [1.65, 9.87, 42.68], [1.64, 11.26, 41.79], [3.09, 11.26, 40.8], [0.2, 11.26, 40.8], [4.44, 12.94, 40.6], [4.44, 2.85, 40.6], [0.2, 1.16, 40.4], [3.09, 1.16, 40.4], [1.64, 1.16, 39.38], [1.64, 13.29, 38.41], [1.65, 2.5, 38.41], [4.44, 12.6, 38.5], [4.44, 9.92, 38.49], [4.44, 11.26, 37.52], [0.29, 11.26, 36.5], [3.0, 11.26, 36.5], [1.64, 12.94, 36.31], [1.64, 2.85, 36.3], [3.0, 1.16, 36.1], [0.29, 1.16, 36.1], [4.44, 1.16, 35.09], [4.44, 13.29, 34.11], [4.44, 2.5, 34.11], [1.65, 12.6, 34.2], [1.64, 9.92, 34.2], [1.64, 11.26, 33.22], [3.09, 11.26, 32.21], [0.2, 11.26, 32.21], [4.44, 12.94, 32.01], [4.44, 2.85, 32.01], [0.2, 1.16, 31.81], [3.09, 1.16, 31.81], [1.64, 1.17, 30.78], [1.69, 13.2, 29.94], [1.61, 2.5, 29.79], [4.55, 12.64, 29.91], [4.46, 9.88, 29.9], [4.53, 11.26, 28.99], [0.35, 11.19, 27.93], [3.07, 11.34, 28.02], [1.66, 12.94, 27.85], [1.58, 2.83, 27.55], [2.97, 1.25, 27.72], [0.28, 1.09, 27.75], [4.42, 1.14, 26.77], [4.28, 13.22, 25.79], [4.72, 2.4, 25.78], [4.46, 5.85, 47.08], [4.46, 3.16, 47.03], [4.44, 4.52, 46.17], [0.34, 4.53, 45.06], [2.92, 4.53, 45.11], [1.63, 6.17, 44.79], [1.63, 9.62, 44.79], [2.94, 7.9, 44.72], [0.33, 7.9, 44.72], [4.43, 7.9, 43.72], [4.43, 6.55, 42.75], [4.43, 9.24, 42.75], [1.64, 5.93, 42.68], [1.65, 3.14, 42.68], [1.64, 4.53, 41.79], [3.09, 4.53, 40.8], [0.2, 4.53, 40.8], [4.44, 6.21, 40.6], [4.44, 9.58, 40.6], [0.2, 7.89, 40.4], [3.09, 7.89, 40.4], [1.64, 7.89, 39.38], [1.64, 6.56, 38.41], [1.65, 9.23, 38.41], [4.44, 5.86, 38.5], [4.44, 3.19, 38.49], [4.44, 4.53, 37.52], [0.29, 4.53, 36.5], [3.0, 4.53, 36.5], [1.64, 6.21, 36.31], [1.64, 9.58, 36.3], [3.0, 7.89, 36.1], [0.29, 7.89, 36.1], [4.44, 7.89, 35.09], [4.44, 6.56, 34.11], [4.44, 9.23, 34.11], [1.65, 5.86, 34.2], [1.64, 3.19, 34.2], [1.64, 4.53, 33.22], [3.09, 4.53, 32.21], [0.2, 4.53, 32.21], [4.44, 6.21, 32.01], [4.44, 9.58, 32.01], [0.2, 7.89, 31.81], [3.09, 7.89, 31.81], [1.64, 7.88, 30.8], [1.55, 6.49, 29.88], [1.66, 9.28, 29.91], [4.42, 5.8, 29.89], [4.41, 3.11, 29.86], [4.39, 4.47, 28.91], [0.22, 4.48, 27.81], [2.93, 4.48, 27.89], [1.61, 6.2, 27.76], [1.81, 9.61, 27.83], [3.22, 7.64, 28.12], [0.38, 8.08, 27.62], [4.34, 8.07, 26.9], [4.23, 6.71, 25.94], [3.25, 9.3, 26.25]], "largest_force_eV_per_A": 0.055}, "notes_on_the_results": {"warnings": ["SrNb₂O₆'s bare levels, and so the dipole, are those of its partly filled plane, and may be far from a real surface's. So may the line-up, where the crystals hardly bond.", "Alone, the slab of InVO₄ has states deep in its gap, as a face that isn't fully reconstructed does. Its bare levels, the dipole and the work may therefore be far from a real surface's, and so may the line-up where the crystals hardly bond.", "The joined cell has rearranged, moving an atom of O in InVO₄ by 1.4 Å, and another search could end elsewhere.", "Alone, the slab of InVO₄ has rearranged, moving an atom of O by 1.2 Å, much as in the joined cell. Its bare levels are that slab's, and the work is measured against it."]}, "run_times": ["structure search with the learned potential PET-MAD and D3 (228 atoms): 1,157 s on 16 vCPUs (AMD EPYC).", "r²SCAN+rVV10 potentials and edges of a bulk crystal in our DFT code, 2 runs (12 to 36 atoms): 9 to 17 s each on 16 vCPUs (AMD EPYC).", "HSE06 band edges of a bulk crystal in our DFT code (36 atoms): 12 s on 60 vCPUs (AMD EPYC).", "HSE06 band edges of a bulk crystal in our DFT code (12 atoms): 11 s on 16 vCPUs (Intel Xeon).", "r²SCAN+rVV10 relaxation of a slab in our DFT code, 3 runs (108 to 228 atoms): 93 to 627 s each on 16 vCPUs (AMD EPYC).", "r²SCAN+rVV10 single point of a slab in our DFT code, 3 runs (108 to 228 atoms): 86 to 345 s each on 16 vCPUs (Intel Xeon)."]}